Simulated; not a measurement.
{"formula": "PdAuGe2", "space_group": "P-3m1", "property": "Bader charges", "method": {"name": "r²SCAN, with Bader's analysis of the density", "program": "our DFT code", "known_error": "In our tests on over 100 crystals, our DFT code's and VASP's mean charges of an element differed by 0.01 e in the median, and by about 0.3 e at most, in perchlorates, where our DFT code's match a calculation with all the electrons."}, "notes": ["A Bader charge is not an oxidation state: in a salt it's usually smaller, and in an alloy it also counts how the atoms share the space.", "Our own script averages the atoms' charges, and gives any maximum of the density on a bond between two like atoms of a non-metal or metalloid to those atoms.", "Electrons between the atoms, as in an electride, count as an atom's unless the density has a maximum there.", "The values leave out spin–orbit coupling."], "values": {"mean_charges_e": {"Pd": -0.35, "Au": -0.52, "Ge": 0.43}, "mean_basin_volumes_Å3": {"Pd": 17.7, "Au": 21.4, "Ge": 16.5}}, "structure": {"cell": {"a": 3.85, "c": 5.62}, "sites": [["Pd", "1a", 0, 0, 0], ["Au", "1b", 0, 0, 0.5], ["Ge", "2d", "1/3", "2/3", 0.2348]], "relaxed_in": "r²SCAN", "starting_structure": "a guess, made by putting other elements into another crystal's structure, and relaxing or resizing it with learned potentials"}, "ground_state": {"method": "r²SCAN", "program": "our DFT code", "energy_above_hull_meV_per_atom": 93, "magnetic_order": "none"}, "run_times": {"this_property": ["Our DFT code, r²SCAN single point with Bader charges (4 atoms, 3,468 k-points): 24 s on 4 vCPUs (AMD EPYC)."]}}